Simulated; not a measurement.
{"series": "Local modes of N_i in monoclinic ZrO₂, by charge", "what_changes": "the charge", "about": "These values are gathered from the members' own records, and the series may have further members that aren't given here. A pair of members is compared in the methods that have both. The methods disagree on it if two put it in opposite orders, each by more than any stated margin, and it's otherwise too close to tell if one is within that margin. Signs are counted likewise. A percentage is null where the mean size is within the margin. Agreement between methods doesn't show that they're right.", "quantities": [{"quantity": "the harmonic wavenumber of the highest local vibrational mode of the defect's light atoms and their neighbours, in cm⁻¹", "methods_and_checks": ["Plane-wave PAW DFT in VASP, by finite displacements, in cells of 64 to 224 sites. Each method relaxes the defect itself, on one fixed lattice. A mode counts as local only outside the host's phonon bands, so a defect with none may still vibrate faster than one whose mode lies in a gap between them. Another method's value is for the mode that is highest in r²SCAN, though it may not be that method's own highest. It's r²SCAN's value times their ratio, which may be from a smaller cell or fewer k-points. A small v is a vacancy. For modes of heavier atoms, r²SCAN passed a check against 45 measured lines in semiconductors, with none in an oxide. It found no mode for one. Its harmonic values of the rest were 2.0% off on average and 9% at worst, and its changes between defects in one host were 8% off, with the right sign in 269 of the 270 that were over 3%. HSE06 was about 2% off, and PBEsol and RPBE 3 to 4% too low."], "members": [{"member": "-1", "note": "In r²SCAN it lies 11% above the host's phonon bands. The light atom with the largest share is N (52%), which is nearest to O at 1.49 Å and Zr at 2.11 Å. Its form may be metastable in r²SCAN.", "r²SCAN": 893.0, "HSE06": 953.0, "PBEsol": 902.0, "RPBE": 869.0}, {"member": "+1", "note": "In r²SCAN it lies 10% above the host's phonon bands. The light atom with the largest share is N (53%), which is nearest to O at 1.45 Å and O at 1.51 Å.", "r²SCAN": 884.0, "HSE06": 950.0, "PBEsol": 879.0, "RPBE": 851.0}, {"member": "+2", "note": "In r²SCAN it lies 37% above the host's phonon bands. The light atom with the largest share is N (63%), which is nearest to O at 1.36 Å and O at 1.37 Å.", "r²SCAN": 1102.0, "HSE06": 1174.0, "PBEsol": 1083.0, "RPBE": 1066.0}, {"member": "+3", "note": "In r²SCAN it lies 59% above the host's phonon bands. The light atom with the largest share is N (57%), which is nearest to O at 1.26 Å and O at 1.28 Å.", "r²SCAN": 1285.0, "HSE06": 1412.0, "PBEsol": 1258.0, "RPBE": 1236.0}], "agreement": {"margin": 10.0, "all methods": {"on_each_member's_sign": {"agree": 4, "disagree": 0}, "on_each_pair's_order": {"agree": 5, "disagree": 0, "too_close_to_tell": 1}}, "HSE06 against r²SCAN": {"on_each_member's_sign": {"agree": 4, "disagree": 0}, "on_each_pair's_order": {"agree": 5, "disagree": 0, "too_close_to_tell": 1}, "mean_difference": 81.2, "mean_absolute_difference_as_percent_of_the_mean_size": 7.8, "mean_absolute_difference_in_changes_between_members_as_percent_of_their_mean_size": 14.7}, "PBEsol against r²SCAN": {"on_each_member's_sign": {"agree": 4, "disagree": 0}, "on_each_pair's_order": {"agree": 5, "disagree": 0, "too_close_to_tell": 1}, "mean_difference": -10.5, "mean_absolute_difference_as_percent_of_the_mean_size": 1.4, "mean_absolute_difference_in_changes_between_members_as_percent_of_their_mean_size": 8.6}, "RPBE against r²SCAN": {"on_each_member's_sign": {"agree": 4, "disagree": 0}, "on_each_pair's_order": {"agree": 5, "disagree": 0, "too_close_to_tell": 1}, "mean_difference": -35.5, "mean_absolute_difference_as_percent_of_the_mean_size": 3.4, "mean_absolute_difference_in_changes_between_members_as_percent_of_their_mean_size": 5.5}}}]}